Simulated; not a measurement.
{"series": "Diffusion of Te along grain boundaries of Mo (bcc)", "what_changes": "the boundary", "about": "These values are gathered from the members' own records, and the series may have further members that aren't given here. A pair of members is compared in the methods that have both. The methods disagree on it if two put it in opposite orders, each by more than any stated margin, and it's otherwise too close to tell if one is within that margin. Signs are counted likewise. A percentage is null where the mean size is within the margin. Agreement between methods doesn't show that they're right.", "quantities": [{"quantity": "activation energy in the easiest direction, in eV", "methods_and_checks": ["r²SCAN forms and saddles in the DFT code, from a learned potential's search, with the other methods as single points on those structures, scaled to their own lattices. They're at 0 K, with one defect in a small periodic cell. Each activation energy counts from the lowest state in its own cell, so a boundary that binds the mover can have a higher one than the crystal and still carry more. H, B, C, N and O were made to travel only as interstitials. This sort missed its lab check, of activation energies in metals. Differences between guests in one metal were off by 0.41 eV, or 148% of their measured size. Differences between metals' self-diffusion were off by 0.50 eV, or 54% of their measured size. Most guests' measurements are of the triple product, which includes segregation, and were compared with the route's top over the guest in the perfect crystal. The median of three of our higher-energy boundaries stood for a polycrystal. Each was taken in its easiest direction, though a real polycrystal needs the harder ones too."], "members": [{"member": "Σ3 (112)[1-10] symmetric tilt boundary", "r²SCAN": 3.71, "PBEsol": 3.58, "RPBE": 3.33}, {"member": "Σ5 (310)[001] symmetric tilt boundary", "r²SCAN": 2.74, "PBEsol": 2.59, "RPBE": 2.48}, {"member": "Σ3 (111)[1-10] symmetric tilt boundary", "r²SCAN": 2.15, "PBEsol": 1.85, "RPBE": 1.85}], "agreement": {"margin": 0.05, "all methods": {"on_each_member's_sign": {"agree": 3, "disagree": 0}, "on_each_pair's_order": {"agree": 3, "disagree": 0}}, "PBEsol against r²SCAN": {"on_each_member's_sign": {"agree": 3, "disagree": 0}, "on_each_pair's_order": {"agree": 3, "disagree": 0}, "mean_difference": -0.193, "mean_absolute_difference_as_percent_of_the_mean_size": 6.7, "mean_absolute_difference_in_changes_between_members_as_percent_of_their_mean_size": 10.9}, "RPBE against r²SCAN": {"on_each_member's_sign": {"agree": 3, "disagree": 0}, "on_each_pair's_order": {"agree": 3, "disagree": 0}, "mean_difference": -0.313, "mean_absolute_difference_as_percent_of_the_mean_size": 10.9, "mean_absolute_difference_in_changes_between_members_as_percent_of_their_mean_size": 7.7}}}, {"quantity": "segregation energy of the lowest state, in eV (negative where it's bound)", "methods_and_checks": ["r²SCAN forms and saddles in the DFT code, from a learned potential's search, with the other methods as single points on those structures, scaled to their own lattices. They're at 0 K, with one defect in a small periodic cell. Each activation energy counts from the lowest state in its own cell, so a boundary that binds the mover can have a higher one than the crystal and still carry more. H, B, C, N and O were made to travel only as interstitials. This sort missed its lab check, of activation energies in metals. Differences between guests in one metal were off by 0.41 eV, or 148% of their measured size. Differences between metals' self-diffusion were off by 0.50 eV, or 54% of their measured size. Most guests' measurements are of the triple product, which includes segregation, and were compared with the route's top over the guest in the perfect crystal. The median of three of our higher-energy boundaries stood for a polycrystal. Each was taken in its easiest direction, though a real polycrystal needs the harder ones too."], "members": [{"member": "Σ3 (112)[1-10] symmetric tilt boundary", "r²SCAN": -0.42, "PBEsol": -0.38, "RPBE": -0.41}, {"member": "Σ5 (310)[001] symmetric tilt boundary", "r²SCAN": -1.11, "PBEsol": -1.07, "RPBE": -1.09}, {"member": "Σ3 (111)[1-10] symmetric tilt boundary", "r²SCAN": -1.38, "PBEsol": -1.17, "RPBE": -1.26}], "agreement": {"margin": 0.05, "all methods": {"on_each_member's_sign": {"agree": 3, "disagree": 0}, "on_each_pair's_order": {"agree": 3, "disagree": 0}}, "PBEsol against r²SCAN": {"on_each_member's_sign": {"agree": 3, "disagree": 0}, "on_each_pair's_order": {"agree": 3, "disagree": 0}, "mean_difference": 0.0967, "mean_absolute_difference_as_percent_of_the_mean_size": 10.0, "mean_absolute_difference_in_changes_between_members_as_percent_of_their_mean_size": 17.7}, "RPBE against r²SCAN": {"on_each_member's_sign": {"agree": 3, "disagree": 0}, "on_each_pair's_order": {"agree": 3, "disagree": 0}, "mean_difference": 0.05, "mean_absolute_difference_as_percent_of_the_mean_size": 5.2, "mean_absolute_difference_in_changes_between_members_as_percent_of_their_mean_size": 11.5}}}, {"quantity": "activation energy in the easiest direction less the perfect crystal's, in eV", "methods_and_checks": ["r²SCAN forms and saddles in the DFT code, from a learned potential's search, with the other methods as single points on those structures, scaled to their own lattices. They're at 0 K, with one defect in a small periodic cell. Each activation energy counts from the lowest state in its own cell, so a boundary that binds the mover can have a higher one than the crystal and still carry more. H, B, C, N and O were made to travel only as interstitials. This sort missed its lab check, of activation energies in metals. Differences between guests in one metal were off by 0.41 eV, or 148% of their measured size. Differences between metals' self-diffusion were off by 0.50 eV, or 54% of their measured size. Most guests' measurements are of the triple product, which includes segregation, and were compared with the route's top over the guest in the perfect crystal. The median of three of our higher-energy boundaries stood for a polycrystal. Each was taken in its easiest direction, though a real polycrystal needs the harder ones too."], "members": [{"member": "Σ3 (112)[1-10] symmetric tilt boundary", "r²SCAN": -0.37, "PBEsol": -0.36, "RPBE": -0.32}, {"member": "Σ5 (310)[001] symmetric tilt boundary", "r²SCAN": -1.34, "PBEsol": -1.35, "RPBE": -1.16}, {"member": "Σ3 (111)[1-10] symmetric tilt boundary", "r²SCAN": -1.93, "PBEsol": -2.09, "RPBE": -1.8}], "agreement": {"margin": 0.05, "all methods": {"on_each_member's_sign": {"agree": 3, "disagree": 0}, "on_each_pair's_order": {"agree": 3, "disagree": 0}}, "PBEsol against r²SCAN": {"on_each_member's_sign": {"agree": 3, "disagree": 0}, "on_each_pair's_order": {"agree": 3, "disagree": 0}, "mean_difference": -0.0533, "mean_absolute_difference_as_percent_of_the_mean_size": 4.9, "mean_absolute_difference_in_changes_between_members_as_percent_of_their_mean_size": 10.9}, "RPBE against r²SCAN": {"on_each_member's_sign": {"agree": 3, "disagree": 0}, "on_each_pair's_order": {"agree": 3, "disagree": 0}, "mean_difference": 0.12, "mean_absolute_difference_as_percent_of_the_mean_size": 9.9, "mean_absolute_difference_in_changes_between_members_as_percent_of_their_mean_size": 8.3}}}, {"quantity": "activation energy of that mover's dilute flux in the easiest direction less the perfect crystal's, in eV (with the segregation energy counted)", "methods_and_checks": ["r²SCAN forms and saddles in the DFT code, from a learned potential's search, with the other methods as single points on those structures, scaled to their own lattices. They're at 0 K, with one defect in a small periodic cell. Each activation energy counts from the lowest state in its own cell, so a boundary that binds the mover can have a higher one than the crystal and still carry more. H, B, C, N and O were made to travel only as interstitials. This sort missed its lab check, of activation energies in metals. Differences between guests in one metal were off by 0.41 eV, or 148% of their measured size. Differences between metals' self-diffusion were off by 0.50 eV, or 54% of their measured size. Most guests' measurements are of the triple product, which includes segregation, and were compared with the route's top over the guest in the perfect crystal. The median of three of our higher-energy boundaries stood for a polycrystal. Each was taken in its easiest direction, though a real polycrystal needs the harder ones too."], "members": [{"member": "Σ3 (112)[1-10] symmetric tilt boundary", "r²SCAN": -0.8, "PBEsol": -0.74, "RPBE": -0.72}, {"member": "Σ5 (310)[001] symmetric tilt boundary", "r²SCAN": -2.45, "PBEsol": -2.42, "RPBE": -2.25}, {"member": "Σ3 (111)[1-10] symmetric tilt boundary", "r²SCAN": -3.31, "PBEsol": -3.26, "RPBE": -3.06}], "agreement": {"margin": 0.05, "all methods": {"on_each_member's_sign": {"agree": 3, "disagree": 0}, "on_each_pair's_order": {"agree": 3, "disagree": 0}}, "PBEsol against r²SCAN": {"on_each_member's_sign": {"agree": 3, "disagree": 0}, "on_each_pair's_order": {"agree": 3, "disagree": 0}, "mean_difference": 0.0467, "mean_absolute_difference_as_percent_of_the_mean_size": 2.1, "mean_absolute_difference_in_changes_between_members_as_percent_of_their_mean_size": 1.2}, "RPBE against r²SCAN": {"on_each_member's_sign": {"agree": 3, "disagree": 0}, "on_each_pair's_order": {"agree": 3, "disagree": 0}, "mean_difference": 0.177, "mean_absolute_difference_as_percent_of_the_mean_size": 8.1, "mean_absolute_difference_in_changes_between_members_as_percent_of_their_mean_size": 6.8}}}]}